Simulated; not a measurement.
{"series": "The size of an interstitial Fe in crystals with a gap, at the charge +1", "what_changes": "the host", "about": "These values are gathered from the members' own records, and the series may have further members that aren't given here. A pair of members is compared in the methods that have both. The methods disagree on it if two put it in opposite orders, each by more than any stated margin, and it's otherwise too close to tell if one is within that margin. Signs are counted likewise. A percentage is null where the mean size is within the margin. Agreement between methods doesn't show that they're right.", "quantities": [{"quantity": "the relaxation volume with the Fermi level tied to the conduction band's edge, in Å³", "methods_and_checks": ["Plane-wave PAW DFT, from supercells' stresses, with each method on its own lattice. Against measurements, and as a share of their mean size, HSE06 missed the volumes of 12 dopants in Si, Ge, GaAs and diamond by 20% on average, the pressure shifts of 16 levels in Si, Ge, GaAs and InP by 19%, and the traceless dipoles of 6 defects in Si and diamond by 26%, with every clear sign right. Most of those levels' shifts are largely the band's own. No other host was checked, and so no oxide or nitride."], "members": [{"member": "4H-SiC", "HSE06": 9.6, "DD-r²SCAN": 9.8, "r²SCAN": 9.8}, {"member": "SiGe ordered as zinc blende", "HSE06": 4.5, "DD-r²SCAN": 4.0, "r²SCAN": 3.3}, {"member": "germanium", "note": "This volume may depend on the supercell."}, {"member": "monoclinic HfO2", "HSE06": 6.7, "DD-r²SCAN": 8.0, "r²SCAN": 7.9}, {"member": "silicon", "HSE06": 2.7, "DD-r²SCAN": 1.9, "r²SCAN": 0.9}, {"member": "wurtzite GaN", "DD-r²SCAN": 17.4, "r²SCAN": 17.8, "HSEsol": 16.8}, {"member": "zinc-blende GaAs", "HSE06": 27.7, "DD-r²SCAN": 27.1, "r²SCAN": 26.5}, {"member": "α-Al2O3", "HSE06": 19.9, "DD-r²SCAN": 19.3, "r²SCAN": 19.9}, {"member": "α-quartz", "note": "This volume may depend on the supercell."}, {"member": "β-Si3N4", "HSE06": 4.0, "DD-r²SCAN": 4.1, "r²SCAN": 4.1}]}]}